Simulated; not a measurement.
{"formula": "Sc6AtO12", "space_group": "R-3", "property": "magnetic ground state among collinear orders", "method": {"name": "r²SCAN", "program": "dft", "known_error": "On insulators without a U in our tests, it told rightly whether a magnet has a net moment or is an antiferromagnet in 124 of 135, missed measured ordered moments by 0.4 μB on average, and gave an order to 9 of 22 that really have none."}, "notes": ["The moments are spins alone, and a site's is that within a sphere whose radius is about 0.4 of its atom's shortest bond.", "A label such as O2 counts that element's sites, in the structure's order.", "The values leave out spin–orbit coupling.", "Nearly all the compounds of At from which the hull is built are copies of like elements' compounds, so a missing competing phase is likelier than usual.", "Spin–orbit coupling, left out unless a result names it, is strong in At. In our r²SCAN tests it raised four astatides' formation energies by 0.2 eV per At atom, lowered KAtF₄'s by as much, and narrowed the astatides' gaps by up to 0.9 eV."], "caution": "Some of these results are doubtful; see the notes after them.", "values": {"magnetic_order": "antiferromagnetic", "kind_of_order_is_decided_in_this_method": true, "net_moment_μB_per_formula_unit": 0.0, "site_moments_μB": {"At": [0.08, -0.08], "O2": [0.12, -0.12]}, "list_of_orders": [{"order": "the ground state's order (spins opposed in all of the O2–O2 pairs at 2.77 Å and none at 2.79 Å)", "energy_meV_per_magnetic_atom": -0.6}, {"order": "spins opposed in 1/3 of the O2–O2 pairs at 2.77 Å and none at 2.79 Å", "energy_meV_per_magnetic_atom": -0.3}, {"order": "spins opposed in 2/3 of the O2–O2 pairs at 2.77 Å and none at 2.79 Å", "energy_meV_per_magnetic_atom": -0.3}, {"order": "parallel spins", "energy_meV_per_magnetic_atom": 0}]}, "structure": {"cell": {"a": 9.42, "c": 8.805}, "sites": [["Sc", "18f", 0.0283, 0.2441, 0.6372], ["At", "3a", 0, 0, 0], ["O", "18f", 0.0226, 0.2139, 0.3929], ["O", "18f", 0.0215, 0.1971, 0.8774]], "relaxed_in": "r²SCAN", "starting_structure": "a guess, made by putting other elements into another crystal's structure, with its cell estimated from like compounds, by learned potentials and a fit to DFT's volumes"}, "ground_state": {"method": "r²SCAN", "program": "dft", "energy_above_hull_meV_per_atom": 16}, "notes_on_the_results": {"notes": ["By their coarse meshes of k-points, the list's energies can be several meV off.", "Spins are parallel out to 2.07 Å, and opposed in all of the O2–O2 pairs at 2.77 Å and in none at 2.79 Å. Each spin is spread over several atoms or lies between them. The spin density's absolute value adds up to 1.06 μB per formula unit, and the moments within atomic spheres, without their signs, to 0.85. The state that counts as parallel spins has a net moment of 1.00 μB per formula unit.", "This is the lowest state found from seven collinear starts. The list's distances and energies, per magnetic atom, are from rougher runs with fewer k-points, on the structure relaxed from parallel spins. With the full k-points, and relaxed only where that promised a gain, this state lies 0.7 meV per magnetic atom below parallel spins. Relaxing this order promised next to no gain, so its structure is the one to which the parallel start relaxed. The list leaves out the starts that lost their opposed spins, or that were compared only on other k-points. The atoms that count as magnetic here are all of the At and half of the O.", "The ground state's band edges weren't searched for again with spin–orbit coupling, so its gap with that may be too wide.", "Where a spin is spread over several atoms, as here, the gap in r²SCAN was typically about half of HSE06's in our tests."]}}